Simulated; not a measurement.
{"formula": "ScIrSi3", "space_group": "I4mm", "property": "orbital make-up of the electronic states", "method": {"name": "r²SCAN, with Löwdin's projections of the states", "program": "our DFT code", "known_error": "In our tests on 61 crystals, our DFT code and VASP agreed within 0.05 eV on a centre and 1 point on a share nine times in ten, but another choice of orbitals often changes a share by 10 to 60% of itself, and typically moves a centre by 0.1 eV, or by 0.3 for an early metal's d and 0.7 for a metal's p."}, "notes": ["Our DFT code projects the states on free atoms' orbitals, made orthogonal by Löwdin's method, and our own script averages over energy, so counts and shares are approximate.", "A shell's centre is the mean energy of the middle 80% of its filled states, over all its element's atoms, and its marks are the means around their 10% and 90% points. Its count includes its share of the bonds, so a formally empty shell has one too.", "Energies are from the Fermi level, and states are counted down to −12 eV, or −17 for Sc 3d and Si 3p. A shell may have gaps between its marks, so its centre is a mean and needn't be a level. Weight in a distant band can pull a mark far out, and the centre too.", "Densities of states are of both spins, and are converged to about 5%, except beside narrow peaks and in dips. Those at the Fermi level are averaged over about 0.1 eV, so beside a steep edge they take in its tail.", "The rest of the states lies in shells that aren't named, such as most elements' outer s, or in no orbital, as between the atoms. Most metals' empty p shells aren't projected on, so their neighbours' counts and shares take in part of that weight.", "The d shell of Sc is wide enough to take in part of the neighbours' states, so its weight in the filled states and at the Fermi level can be too high.", "These states are calculated without spin–orbit coupling, which would split Ir 5d."], "structure": {"cell": {"a": 4.063, "c": 9.804}, "sites": [["Sc", "2a", 0, 0, 0], ["Ir", "2a", 0, 0, 0.3411], ["Si", "2a", 0, 0, 0.5741], ["Si", "4b", 0, 0.5, 0.2242]], "relaxed_in": "r²SCAN", "starting_structure": "a guess, made by putting other elements into another crystal's structure, and relaxing or resizing it with learned potentials"}, "values": {"filled_shells": {"Sc 3d": {"electrons_per_atom": 1.9, "centre_eV": -2.65, "lower_mark_eV": -7.4, "upper_mark_eV": -0.6}, "Ir 5d": {"electrons_per_atom": 8.2, "centre_eV": -4.32, "lower_mark_eV": -6.7, "upper_mark_eV": -2.0}, "Si 3p": {"electrons_per_atom": 2.8, "centre_eV": -4.84, "lower_mark_eV": -9.6, "upper_mark_eV": -1.3}}, "states_at_the_fermi_level_per_eV_per_atom": 0.27, "mean_states_per_eV_per_atom_in_ranges_from_the_fermi_level": {"−1.5 to 0 eV": 0.33, "−0.3 to 0 eV": 0.24, "0 to 0.3 eV": 0.33, "0 to 1.5 eV": 0.47}, "shares_at_the_fermi_level_percent": {"Si 3p": 37, "Sc 3d": 29, "Ir 5d": 16, "the rest": 19}, "states_at_the_fermi_level_per_eV_per_atom_of_its_element": {"Sc 3d": 0.38, "Ir 5d": 0.21, "Si 3p": 0.16}}, "ground_state": {"method": "r²SCAN", "program": "our DFT code", "energy_above_hull_meV_per_atom": 108, "magnetic_order": "none"}, "notes_on_the_results": {"notes": ["Within 1.5 eV of the Fermi level the density of states, per eV and atom and averaged over about 0.1 eV, is highest (0.79) at +1.35 eV. Within 1.5 eV of the Fermi level it is lowest (0.24) at −0.30 eV."]}, "run_times": {"this_property": ["Our DFT code, r²SCAN single point with density of states (5 atoms, 10×10×10 k-mesh, 18×18×18 k-mesh for the density of states): 59 s on 4 vCPUs (Intel Xeon)."]}}